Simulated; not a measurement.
{"property": "migration barrier, by several methods", "host": "Sc2O3", "host_structure": "bixbyite", "defect": "vacancy of O", "charge": 2, "unpaired_electrons": 0, "definition": "One hop of an atom of O into the fully charged vacancy, over the third shortest distance between two sites of that element (in r²SCAN's perfect crystal, 2.84 Å), counted from the lower of its two ends. It had one elastic band, and no other path or form was sought, so it needn't be the barrier to long-range diffusion. That charge needn't be the stable one.", "in_every_method": "The structures are r²SCAN's, in fixed supercells on the host's r²SCAN lattice, and the other methods' values are at those. A method shares the doubts of those that it builds on. There is no zero-point, thermal or spin–orbit term, and the two functionals have no added dispersion term. The supercells have no spin polarisation. A charged cell has a uniform background, and no correction, which would nearly cancel in a barrier.", "check_against_measurements": "The measured barriers were in cubic halides, LiH, MgO and SrTiO₃, and all but one were under 1 eV, so they say little of other oxides, nitrides or higher charges, whose errors may be several times as large.", "methods": [{"method": "r²SCAN", "program": "dft", "how": "Plane-wave PAW DFT at 520 eV, in 320 sites. The structures were relaxed with Γ alone, and the value is from single points with one mean-value k-point.", "known_error": "It missed 18 measured barriers of vacancies in simple salts and oxides by 0.10 eV on average (at worst 0.34 too low).", "barrier_eV": 0.63, "energies_of_the_band's_images_as_relaxed_eV": [0.0, 0.13, 0.45, 0.63, 0.45, 0.13, 0.0]}, {"method": "HSE06", "program": "dft", "how": "r²SCAN's value, plus the change from r²SCAN to HSE06 in self-consistent single points, in 80 sites at 520 eV with 2×2×2 k-points.", "known_error": "It missed 18 measured barriers of vacancies in simple salts and oxides by 0.12 eV on average (at worst 0.38 too low).", "barrier_eV": 0.67}, {"method": "RPA+ on r²SCAN's orbitals", "program": "dft", "how": "r²SCAN's value, plus the change from r²SCAN to exact exchange with random-phase correlation and a local short-range correction, evaluated once on r²SCAN's orbitals. That is for the whole cell of 80 sites at 500 eV, without the cores' correlation, at the one k-point (½, ½, 0).", "known_error": "It missed 18 measured barriers of vacancies in simple salts and oxides by 0.09 eV on average (at worst 0.33 too low). Another k-point moved its change by up to 0.24 eV in a test with a small gap, and by 0.03 or less in four others.", "barrier_eV": 0.61, "each_run_with_its_scf": ["15.6 minutes on 32 vCPUs, with 20 GiB", "16.1 minutes on 32 vCPUs, with 20 GiB"]}, {"method": "RPA+ on HSE06's orbitals", "program": "dft", "how": "HSE06's value, plus the change from HSE06 to exact exchange with random-phase correlation and a local short-range correction, evaluated once on HSE06's orbitals. That is for the whole cell of 80 sites at 500 eV, without the cores' correlation, at the one k-point (½, ½, 0).", "known_error": "It missed 18 measured barriers of vacancies in simple salts and oxides by 0.09 eV on average (at worst 0.34 too low). Other k-points moved its change by up to 0.05 eV in five hops in Si and Ge.", "barrier_eV": 0.63, "each_run_with_its_scf": ["18.9 minutes on 32 vCPUs, with 22 GiB", "20.6 minutes on 32 vCPUs, with 22 GiB"]}, {"method": "CCSD(T) embedded in RPA+", "program": "dft", "how": "The value in RPA+ on HSE06's orbitals, plus the change when coupled cluster with singles, doubles and perturbative triples replaces it for 40 electrons on and around 1 O and 4 Sc, in the same cell and at the same k-point. It keeps about 8 to 11 virtual natural orbitals for each occupied one, with an MP2 correction for more. The rest of the crystal stays in RPA+.", "known_error": "It missed 18 measured barriers of vacancies in simple salts and oxides by 0.09 eV on average (at worst 0.34 too low). A larger region or more virtual orbitals moved it by up to 0.03 eV in five simple closed-shell hops.", "barrier_eV": 0.64, "each_run_with_its_scf_and_rpa": ["33.1 minutes on 32 vCPUs, with 22 GiB", "37.8 minutes on 32 vCPUs, with 22 GiB"]}], "warnings_in_those_runs": {"correlation_precision": "With these settings, the correlated method runs partly below double precision."}, "structures": {"about": "r²SCAN's places in the smaller cell, in Å, of the atoms near the change, at the minimum and then at the saddle, where like atoms are paired by nearness. A star marks CCSD(T)'s region.", "unit_cell_ang": [[-4.918, 4.918, 4.918], [4.918, -4.918, 4.918], [4.918, 4.918, -4.918]], "supercell_ang": [[0.0, 9.835, 0.0], [9.835, 0.0, 0.0], [0.0, 0.0, -9.835]], "atoms": ["O* 0.00 0.00 0.00 → 0.30 0.92 -0.85", "Sc* -1.67 0.82 -0.72 → -1.63 0.94 -0.83", "Sc* 1.28 -1.53 -0.84 → 1.32 -1.50 -0.96", "Sc* 1.29 0.62 1.64 → 1.37 0.68 1.69", "Sc* -1.19 -1.54 1.29 → -1.26 -1.65 1.38", "Sc 1.42 3.56 -0.74 → 1.32 3.39 -0.69", "Sc 1.46 1.19 -3.49 → 1.36 1.19 -3.34", "O 2.65 -0.56 0.46 → 2.55 -0.56 0.44", "O 2.23 -0.25 -2.24 → 2.34 -0.28 -2.31", "O -2.73 -0.26 0.58 → -2.54 -0.25 0.59", "O 2.22 2.16 0.57 → 2.33 2.15 0.66", "O -0.11 -0.56 2.76 → -0.09 -0.52 2.65", "O 0.33 -2.78 0.57 → 0.32 -2.68 0.52", "O 2.48 2.43 -2.13 → 2.55 2.44 -2.09", "Sc 3.37 0.94 -0.83 → 3.38 0.94 -0.83", "O -2.27 -0.62 -2.10 → -2.26 -0.61 -2.12", "O -2.24 2.44 0.48 → -2.26 2.48 0.47", "O -0.11 -2.50 -2.11 → -0.12 -2.49 -2.14"]}, "run_times": ["r²SCAN relaxation of the crystal, in the DFT code (40 atoms): 24 s on 16 vCPUs (AMD EPYC).", "r²SCAN relaxation, in the DFT code, 4 runs (79 to 319 atoms): 15 to 73 s each on 16 vCPUs (AMD EPYC).", "r²SCAN elastic band, in the DFT code, 2 runs (79 to 319 atoms): 35 to 196 s each on 32 vCPUs (AMD EPYC).", "r²SCAN single point, in the DFT code, 4 runs (79 to 319 atoms): 20 to 115 s each on 16 vCPUs (AMD EPYC).", "HSE06 single point, in the DFT code, 2 runs (79 atoms): 88 to 89 s each on 16 vCPUs (AMD EPYC).", "RPA+ single point on r²SCAN's orbitals, in the DFT code, 2 runs (79 atoms): 937 to 967 s each on 32 vCPUs (AMD EPYC).", "RPA+ single point on HSE06's orbitals, in the DFT code, 2 runs (79 atoms): 1,137 to 1,240 s each on 32 vCPUs (AMD EPYC).", "CCSD(T) within RPA+ single point on HSE06's orbitals, in the DFT code, 2 runs (79 atoms): 1,990 to 2,270 s each on 32 vCPUs (AMD EPYC)."]}